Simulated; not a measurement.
{"formula": "LaMnAl4", "space_group": "Cmcm", "property": "magnetic ground state among collinear orders", "method": {"name": "r²SCAN", "program": "dft", "known_error": "On metals of V to Ni other than oxides and halides in our tests, it told rightly whether a magnet has a net moment or is an antiferromagnet in 82 of 96, made strong magnets' net moments 14% too large on average, and gave moments to 13 of 22 that have no magnetic order. Its competing phases and elements may have used any of our builds. Put on one zero, their energies agreed within 0.13 meV per atom in nine of ten, but about one magnetic run in fifty ended in another state."}, "notes": ["The moments are spins alone, and a site's is that within a sphere whose radius is about 0.4 of its atom's shortest bond.", "A label such as Al3 counts that element's sites, in the structure's order.", "Plain r²SCAN's moments in the antiferromagnetic metals that we tested were about right where the measured ones are large, but 1 to 2 μB too high where those are about 2 μB or less. Plain r²SCAN also gives moments, small or large, to many metals that have no magnetic order."], "caution": "Some of these results are doubtful; see the notes after them.", "values": {"magnetic_order": "antiferromagnetic", "kind_of_order_is_decided_in_this_method": true, "net_moment_μB_per_formula_unit": 0.0, "site_moments_μB": {"La": [0.06, -0.06], "Mn": [3.21, -3.21], "Al3": [0.05, -0.05]}, "list_of_orders": [{"order": "the ground state's order (spins opposed in none of the Mn–Mn pairs at 4.05 Å, none at 4.25 Å and all at 8.22 Å)", "energy_meV_per_magnetic_atom": -19.0}, {"order": "parallel spins", "energy_meV_per_magnetic_atom": 0}, {"order": "spins opposed in half of the Mn–Mn pairs at 4.05 Å, none at 4.25 Å and half at 8.22 Å", "energy_meV_per_magnetic_atom": 86}, {"order": "spins opposed in half of the Mn–Mn pairs at 4.05 Å, all at 4.25 Å and none at 8.22 Å", "energy_meV_per_magnetic_atom": 113}, {"order": "spins opposed in all of the Mn–Mn pairs at 4.05 Å, none at 4.25 Å and all at 8.22 Å", "energy_meV_per_magnetic_atom": 193}]}, "structure": {"cell": {"a": 4.249, "b": 16.333, "c": 6.747}, "sites": [["La", "4c", 0, 0.3852, 0.25], ["Mn", "4c", 0, 0.7305, 0.25], ["Al", "4a", 0, 0, 0], ["Al", "4c", 0, 0.5788, 0.25], ["Al", "8f", 0, 0.1801, 0.0577]], "relaxed_in": "r²SCAN", "starting_structure": "a guess, made by putting other elements into a known structure and scaling its cell"}, "ground_state": {"method": "r²SCAN", "program": "dft", "energy_above_hull_meV_per_atom": 104}, "notes_on_the_results": {"notes": ["By their coarse meshes of k-points, the list's energies can be several meV off.", "Another structure of this formula, one built by analogy with a form of LaCoAl₄, in space group Pmma, lies 40 meV per atom below the crystal.", "Spins are parallel out to 7.97 Å, and opposed in all of the Mn–Mn pairs at 8.25 Å and in all at 8.44 Å. The spins form alternating (101) layers, 1.8 Å apart.", "This is the lowest state found from eight collinear starts. The list's distances and energies, per Mn, are from rougher runs with fewer k-points, on the structure relaxed from parallel spins. With the two compared states relaxed and with the full k-points, this state lies 21 meV per Mn below parallel spins. The list leaves out further states, from +153 up."]}}